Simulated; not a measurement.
{"formula": "FrCuGaF6", "space_group": "Imma", "property": "refractive index and optical absorption", "method": {"name": "r²SCAN by independent particles, moved to HSE06's gap, without excitons, local fields, phonons or spin–orbit coupling", "program": "dft", "known_error": "We have no test on magnets, and in our tests on 54 other crystals with direct gaps over 1.2 eV, it missed the refractive index measured below the gap by 3% on average."}, "notes": ["The onsets share the error of HSE06's gap. In our tests on 44 magnetic insulators of 3d metals, HSE06 missed the measured gap, mostly an edge of absorption, by 0.7 eV on average, and was usually too wide.", "Coordinates of k are in the reciprocal axes of the conventional cell.", "The remaining notes are on the crystal's structure and ground state.", "Nearly all the compounds of Fr from which the hull is built are copies of like elements' compounds, so a missing competing phase is likelier than usual.", "r²SCAN can choose the wrong magnetic order, or give one to a crystal that really has none."], "caution": "Some of these results are doubtful; see the notes after them.", "structure": {"cell": {"a": 7.093, "b": 7.413, "c": 10.506}, "sites": [["Fr", "4e", 0, 0.25, 0.6231], ["Cu", "4c", 0.25, 0.25, 0.25], ["Ga", "4a", 0, 0, 0], ["F", "4e", 0, 0.25, 0.3125], ["F", "4e", 0, 0.25, 0.9439], ["F", "16j", 0.1885, 0.047, 0.12]], "relaxed_in": "r²SCAN", "starting_structure": "a guess, made by putting other elements into another crystal's structure, with its cell estimated from like compounds, by learned potentials and a fit to DFT's volumes"}, "values": {"refractive_index_at_long_wavelengths": 1.49, "electronic_permittivity": 2.22, "refractive_index_at_589_nm": 1.5, "refractive_index_at_589_nm_by_polarisation": {"along a": 1.53, "along b": 1.48, "along c": 1.49}, "birefringence_at_long_wavelengths": 0.041, "birefringence_at_589_nm": 0.045, "abbe_number": 84, "onset_of_direct_absorption_at_1_per_μm_eV": 4.67, "onset_above_band_gap_eV": 0.15, "onset_of_direct_absorption_at_10_per_μm_eV": 6.2, "direct_absorption_at_589_nm_per_μm": 0, "efficiency_of_an_ideal_solar_cell_0.5_μm_thick_by_direct_absorption_percent": 0.0}, "ground_state": {"method": "r²SCAN", "program": "dft", "energy_above_hull_meV_per_atom": 0, "magnetic_order": "antiferromagnetic"}, "notes_on_the_results": {"notes": ["Every transition is moved up by 3.39 eV, which makes the least direct gap 4.58 eV, as in HSE06. The band gap in HSE06 is 4.53 eV, and without phonons nothing is absorbed between the two.", "The transition across r²SCAN's least direct gap, at the zone-boundary point k = (0.5, 0, 0.5), is forbidden or nearly so: its Kane energy 2|p|²/m is under 0.01 eV. No transition at that point up to 3.0 eV higher has a mean Kane energy of 1 eV.", "Some polarisation reaches 1 per μm at 4.66 eV, and each has done so by 4.71 eV. But they don't all reach it at once until 6.13 eV. By axis, it is first reached at 4.66 eV along a, 4.71 eV along b and 4.67 eV along c.", "Up to 12 eV, the mean ε₂, smoothed by 0.1 eV, has peaks of 0.12 at 5.4 eV, 0.59 at 6.3 eV, 0.60 at 6.6 eV and 0.54 at 8.0 eV.", "The shift exceeds the gap that it corrects, so the strength of the absorption near the edge is uncertain. Where that absorption is strong, the index is uncertain too, even at long wavelengths. In a magnet one shift for all transitions is crude, and those within an ion's own shell, which colour many such crystals, are missing.", "The remaining notes are on the crystal's structure and ground state.", "Without a U, the gap in r²SCAN of a compound with moments on an open d shell can be several times too narrow."]}, "run_times": {"this_property": ["HSE06 single point with band energies (18 atoms, 3×3×3 k-mesh, bands at 6 k-points, spin-polarised): 45 s on 32 vCPUs (Intel Xeon).", "r²SCAN single point with independent-particle optics, 2 runs (18 atoms, 144 k-points, spin-polarised): 73 s (1 k-point for the optics, 24 empty bands) and 22 min (58 empty bands, k·p interpolation between the k-points) on 16 vCPUs (Intel Xeon).", "Together these used 6.6 vCPU-hours."]}}